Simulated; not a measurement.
{"material": "amorphous Si₈₆Al₇Y₇ oxynitride with 14% N", "family": "silicate, aluminate and oxynitride glasses", "design": {"Al": 7, "Mg": 0, "Sr": 0, "La": 0, "Y": 7, "Sc": 0, "Ta": 0, "Ti": 0, "nitrogen": 14}, "nominal_atomic_percent": {"Si": 30.67, "Al": 2.5, "Y": 2.5, "O": 55.33, "N": 9.01}, "method": "One small cell of this glass, which a learned potential quenched from the melt. r²SCAN in the DFT code relaxed the atoms without spin, in a cell whose volume the potential had set, and HSE06 was run on the result. A gap lies between a cell's highest filled and lowest empty levels at Γ, so tail and defect states count. The formation energy is from the elements' crystals and O₂ and N₂ molecules, with no correction. The quench is many orders of magnitude faster than any real melt's, and the glass has no hydrogen or pores, so a deposited film may be denser or lighter. This composition may crystallise, unmix or lose nitrogen when it is really melted.", "check_against_measurements": "None of these values has been checked against measurements.", "atoms_in_the_cell": {"Al": 1, "N": 7, "O": 44, "Si": 25, "Y": 2}, "shows_crystalline_order": false, "formation_energy_ev_per_atom": -2.66, "r2scan_gap_ev": 3.177, "hse06_gap_ev": 4.11, "relaxation": {"converged": true, "steps": 9, "energy_change_ev": -0.107, "largest_force_left_ev_per_angstrom": 0.022}, "structure_from_the_learned_potential": {"cubic_cell_side_angstrom": 10.34, "positions_angstrom": {"Al": [[5.207, 7.532, 7.989]], "N": [[2.628, 10.12, 1.519], [0.1, 1.101, 0.774], [7.769, 1.983, 10.062], [1.781, 2.348, 2.596], [1.945, 0.252, 9.092], [6.761, 8.433, 7.509], [3.569, 0.396, 6.922]], "O": [[6.579, 6.649, 9.209], [6.029, 3.898, 9.187], [4.612, 0.661, 9.541], [4.205, 5.815, 5.121], [9.2, 7.747, 9.105], [4.899, 5.854, 7.472], [0.542, 7.56, 6.546], [7.336, 0.61, 2.78], [3.586, 4.461, 3.095], [2.971, 4.054, 6.522], [0.01, 8.985, 4.39], [4.076, 5.945, 9.809], [8.544, 6.252, 7.227], [6.751, 3.013, 2.398], [7.747, 3.061, 7.468], [8.236, 8.394, 2.789], [0.541, 8.875, 0.385], [0.972, 2.432, 7.416], [9.352, 2.29, 3.012], [5.905, 5.176, 0.986], [2.526, 8.858, 5.276], [7.526, 2.468, 4.843], [3.544, 0.583, 4.064], [5.506, 3.507, 6.175], [8.271, 5.026, 2.078], [2.635, 4.293, 0.722], [6.04, 5.389, 3.49], [4.038, 8.598, 8.804], [5.223, 9.285, 5.379], [0.663, 10.253, 6.592], [8.538, 4.537, 9.709], [9.156, 6.737, 4.791], [4.068, 2.151, 1.895], [7.883, 9.168, 5.228], [9.865, 6.365, 0.77], [6.634, 0.833, 6.557], [0.023, 3.805, 1.176], [1.665, 6.786, 9.94], [9.683, 0.645, 8.653], [1.812, 4.6, 8.67], [8.243, 9.896, 0.528], [5.924, 9.327, 1.465], [4.057, 7.021, 2.614], [0.376, 4.92, 6.429]], "Si": [[9.851, 6.312, 6.237], [7.606, 3.314, 9.072], [9.256, 4.893, 0.805], [8.874, 8.288, 4.297], [6.734, 4.668, 2.258], [2.98, 3.447, 2.043], [9.013, 0.848, 10.132], [7.872, 7.344, 8.236], [7.791, 2.09, 3.32], [2.934, 1.016, 2.621], [0.132, 7.463, 10.129], [0.218, 2.36, 1.905], [6.779, 2.454, 6.295], [1.36, 10.294, 0.371], [3.718, 10.007, 5.463], [0.975, 8.928, 5.72], [3.596, 10.271, 8.499], [6.629, 9.557, 6.202], [4.437, 5.783, 3.541], [4.435, 4.764, 6.338], [5.638, 5.364, 9.741], [1.5, 3.969, 7.206], [7.479, 9.527, 1.92], [2.507, 5.385, 9.87], [0.81, 0.855, 7.917]], "Y": [[5.846, 1.306, 0.715], [4.021, 8.347, 0.99]]}}, "structure_relaxed_by_dft": {"cubic_cell_side_angstrom": 10.34, "positions_angstrom": {"Al": [[5.184, 7.528, 7.992]], "N": [[2.618, 10.128, 1.535], [0.094, 1.093, 0.791], [7.793, 2.023, 10.059], [1.774, 2.359, 2.6], [1.95, 0.243, 9.109], [6.748, 8.436, 7.52], [3.617, 0.398, 6.94]], "O": [[6.549, 6.644, 9.202], [6.037, 3.893, 9.145], [4.621, 0.596, 9.585], [4.191, 5.82, 5.096], [9.201, 7.741, 9.125], [4.87, 5.855, 7.449], [0.549, 7.545, 6.537], [7.326, 0.626, 2.802], [3.623, 4.455, 3.068], [2.955, 4.041, 6.491], [0.022, 8.994, 4.402], [4.078, 5.905, 9.792], [8.554, 6.27, 7.226], [6.736, 3.025, 2.428], [7.765, 3.058, 7.455], [8.262, 8.424, 2.801], [0.552, 8.867, 0.397], [0.98, 2.415, 7.429], [9.339, 2.303, 3.005], [5.892, 5.116, 0.974], [2.54, 8.858, 5.282], [7.527, 2.484, 4.854], [3.55, 0.585, 4.068], [5.495, 3.508, 6.182], [8.265, 5.026, 2.065], [2.617, 4.278, 0.701], [6.05, 5.431, 3.478], [4.03, 8.579, 8.835], [5.226, 9.261, 5.38], [0.676, 10.223, 6.617], [8.528, 4.58, 9.691], [9.156, 6.741, 4.792], [4.061, 2.145, 1.892], [7.892, 9.173, 5.248], [9.892, 6.361, 0.805], [6.616, 0.84, 6.565], [0.005, 3.778, 1.128], [1.673, 6.778, 9.919], [9.681, 0.639, 8.663], [1.792, 4.593, 8.65], [8.199, 9.948, 0.534], [5.933, 9.339, 1.492], [4.056, 7.031, 2.582], [0.36, 4.898, 6.417]], "Si": [[9.86, 6.304, 6.231], [7.619, 3.338, 9.051], [9.25, 4.896, 0.795], [8.893, 8.301, 4.316], [6.733, 4.666, 2.268], [2.986, 3.443, 2.032], [9.019, 0.871, 10.134], [7.872, 7.35, 8.238], [7.785, 2.103, 3.33], [2.934, 1.019, 2.634], [0.144, 7.456, 10.14], [0.211, 2.361, 1.909], [6.769, 2.456, 6.298], [1.361, 10.306, 0.383], [3.728, 10.01, 5.48], [0.991, 8.917, 5.726], [3.598, 10.266, 8.503], [6.621, 9.561, 6.204], [4.439, 5.796, 3.513], [4.414, 4.764, 6.316], [5.635, 5.339, 9.737], [1.495, 3.944, 7.188], [7.484, 9.55, 1.946], [2.503, 5.368, 9.843], [0.818, 0.833, 7.926]], "Y": [[5.859, 1.298, 0.699], [4.018, 8.405, 0.976]]}}, "run_times": ["a learned potential's quench at 7 K/ps in LAMMPS, 4 melts to a run, 4 runs (398 to 401 atoms): 3,065 to 5,656 s each on 4 vCPUs (AMD EPYC, Intel Xeon).", "a learned potential's quench of 6 small cells in LAMMPS (81 atoms): 298 s on 4 vCPUs (AMD EPYC).", "r²SCAN relaxation, 6 runs (76 to 84 atoms): 18 to 97 s each on 16 vCPUs (AMD EPYC, Intel Xeon).", "r²SCAN single point, 6 runs (76 to 84 atoms): 6 to 13 s each on 16 vCPUs (AMD EPYC, Intel Xeon).", "HSE06 single point, 6 runs (76 to 84 atoms): 11 to 29 s each on 16 vCPUs (AMD EPYC, Intel Xeon)."]}